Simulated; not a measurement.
{"subject": "Diffusion of B as an interstitial, or on a site beside an interstitial Si atom, at charge +1, along the Σ5 (310)[001] symmetric tilt boundary of Si (diamond)", "series": ["Interstitials diffusing along the Σ5 (310)[001] symmetric tilt boundary of Si (diamond), in which the moving element or its charge changes", "Diffusion of B as an interstitial, or on a site beside an interstitial Si atom, at charge +1, along grain boundaries of Si (diamond), in which the boundary changes"], "method": "Plane-wave PAW r²SCAN, at a cutoff of 300 eV, with no spin–orbit coupling, zero-point energy, tunnelling or entropy. The periodic cell has 144 sites and one defect, 10.2 Å from its images. Its size is fixed, as are the atoms at its second boundary, 15.6 Å away. The perfect crystal's cell has 216 sites, and meshes that are about as dense. A learned potential proposed the defect's forms and the hops between them, some of several atoms at once, within about 4.5 Å of the boundary. An optimiser of ours then relaxed on r²SCAN's forces the forms that might be lowest, and the forms and saddles of the lowest routes, aiming at 0.03 eV/Å, on 6 k-points and with a Gaussian smearing of 0.01 eV. Those runs had no spin. Hops in which atoms pass from site to site in a ring round the cell were left out. Each relaxed hop was traced from end to end, in steps that move no atom by more than about 0.7 Å, so a short one may have no points but its ends and its top. No frequencies were calculated. Each energy is a single point on 6 k-points, with a search for lower electronic states, extrapolated from a smearing of 0.01 eV. In the hybrids that search is the program's lighter one. The other methods are such single points on r²SCAN's deciding structures, on 6 k-points, scaled to their own volume of Si: HSE06 (300 eV, lengths × 0.999), DD-PBE0 (300 eV, lengths × 1.0024) and PBEsol (300 eV, lengths × 0.9978). Lengths, charges and moments are r²SCAN's. DD-PBE0 is a dielectric-dependent hybrid, whose share of exact exchange, 0.085, is one over r²SCAN's electronic permittivity of the host. The cell's charge is fixed, on a uniform background, with no correction for its images. Levels are means over the k-points, counted from the perfect crystal's valence edge. One with little share near the defect is the host's. The cell's charge bends the bands, and so shifts them by tenths of an eV or more. A route is a chain of hops that carries B on without end, at least partly along the named direction, and its migration barrier is its highest point over that defect's lowest form. A guest and its vacancy or extra atom travel together, within about half the cell's width, so routes on which they part are left out. Each migration barrier counts from the lowest state in its own cell, so where the boundary binds the mover it can have a higher one than the crystal and still carry more.", "known_errors": "In random cases with a gap, a second search, twice as hard and on another potential, changed the easiest direction's value by 0.14 eV on average (10% of the mean value), and by over 0.1 eV in 2 of 12, and the other direction's by 0.05 eV on average (3% of the mean value), and by over 0.1 eV in 1 of 10. In tests, mostly of metals' grain boundaries, a new search in a cell of about twice the area changed the easiest direction's value by 0.15 eV on average (8% of the mean value), and by over 0.1 eV in 7 of 12, and the other direction's by 0.13 eV on average (6% of the mean value), and by over 0.1 eV in 3 of 11. One ordered boundary or interface at 0 K isn't a real one, which is more disordered and has many routes.", "lab_check": "Too few measurements could be compared to pass or fail our migration barriers in semiconductors. The mean error of r²SCAN was 1.39 eV for 5 activation energies of guests in polycrystalline Si, two of them of one guest (51% of their size, with 4 of ours too low). A dopant's measured one includes the cost of forming the defect that carries it, which a migration barrier doesn't. Counted instead from the dopant on its site, as we did only afterwards, As's two values are 30 and 33% too low.", "clean_boundary": {"method": "r²SCAN", "crystal": "diamond", "sigma": 5, "disorientation_deg": 36.87, "energy_J_m2": 0.403, "excess_volume_A": 0.14, "work_of_separation_J_m2": 2.89, "roomiest_hole_radius_A": 2.53, "roomiest_hole_radius_in_the_bulk_A": 2.36, "repeat_in_coincidence_cells": 1, "found_by": "A search of 964 trials on interatomic potentials, ranked by the learned PET-MAD, varied the grains' slide, the boundary's number of atoms and its repeat, at the crystal's composition. r²SCAN relaxed the lowest candidates, and this is the lowest of those that ended soundly, or the simplest that ties with it."}, "gap_of_the_perfect_crystal_eV": {"r²SCAN": 0.77, "HSE06": 1.13, "DD-PBE0": 0.99, "PBEsol": 0.47}, "in_the_perfect_crystal": [{"defect": "B as an interstitial, or on a site beside an interstitial Si atom", "searched": {"PET-MAD": {"starts": 104, "forms": 11, "paths": 162}, "r²SCAN": {"forms": 10, "paths": 4, "further_tops_looked_at": 15}}, "forms": [{"form": "A", "B": {"neighbours_A": {"Si": [2.02, 2.1, 2.25, 2.25, 2.25]}, "next_atom_beyond_those_A": 3.75, "Voronoi_volume_A3": 14.6, "from_the_nearest_Si_site_A": 0.05, "Bader_charge_e": -1.56}, "Si_atom_farthest_off_a_site": {"neighbours_A": {"B": [2.02]}, "next_atom_beyond_those_A": 2.51, "Voronoi_volume_A3": 14.7, "from_the_nearest_Si_site_A": 1.97}, "B_to_that_A": 2.02, "host_atoms_well_off_their_sites": 1, "levels": {"r²SCAN": {"highest_filled": {"eV": -0.17, "share_near_the_defect": 0.03}, "lowest_empty": {"eV": 0.86, "share_near_the_defect": 0.22}}, "HSE06": {"highest_filled": {"eV": -0.17, "share_near_the_defect": 0.04}, "lowest_empty": {"eV": 1.21, "share_near_the_defect": 0.22}}}, "over_the_lowest_form_eV": {"r²SCAN": 0.0}}, {"form": "B", "B": {"neighbours_A": {"Si": [1.86, 1.86]}, "next_atom_beyond_those_A": 3.12, "Voronoi_volume_A3": 21.3, "from_the_nearest_Si_site_A": 1.17, "Bader_charge_e": -1.3}, "levels": {"r²SCAN": {"highest_filled": {"eV": -0.17, "share_near_the_defect": 0.03}, "lowest_empty": {"eV": 0.77, "share_near_the_defect": 0.38}}}, "over_the_lowest_form_eV": {"r²SCAN": 0.65}}], "main_hops": [{"hop": 1, "between_forms": ["one that isn't listed", "A"], "atoms_that_move_A": [["Si", 1.64], ["B", 1.04]], "B_at_the_top": {"neighbours_A": {"Si": [1.9, 1.95, 2.08]}, "next_atom_beyond_those_A": 3.05, "Voronoi_volume_A3": 18.2, "Bader_charge_e": -1.8}, "levels": {"r²SCAN": {"highest_filled": {"eV": -0.17, "share_near_the_defect": 0.06}, "lowest_empty": {"eV": 0.41, "share_near_the_defect": 0.51}}}, "top_over_the_lowest_form_eV": {"r²SCAN": 0.67}}, {"hop": 2, "between_forms": ["B", "A"], "atoms_that_move_A": [["Si", 1.29], ["B", 1.13], ["Si", 0.89]], "B_at_the_top": {"neighbours_A": {"Si": [1.86, 1.93]}, "next_atom_beyond_those_A": 2.82, "Voronoi_volume_A3": 20.2, "Bader_charge_e": -1.34}, "levels": {"r²SCAN": {"highest_filled": {"eV": -0.17, "share_near_the_defect": 0.06}, "lowest_empty": {"eV": 0.83, "share_near_the_defect": 0.32}}, "HSE06": {"highest_filled": {"eV": -0.17, "share_near_the_defect": 0.06}, "lowest_empty": {"eV": 1.2, "share_near_the_defect": 0.3}}}, "top_over_its_two_ends_eV": {"r²SCAN": [0.09, 0.74]}, "top_over_the_lowest_form_eV": {"r²SCAN": 0.74}}], "lowest_route_in_any_direction": {"hops_in_a_repeat": 8, "repeat_A": 3.85, "highest_hop": 2, "migration_barrier_eV": {"r²SCAN": 0.74, "HSE06": 0.76, "DD-PBE0": 0.82, "PBEsol": 1.13}}}], "at_the_boundary": [{"defect": "B as an interstitial, or on a site beside an interstitial Si atom", "searched": {"PET-MAD": {"starts": 206, "forms": 124, "paths": 267}, "r²SCAN": {"forms": 38, "paths": 28, "further_tops_looked_at": 90}}, "forms": [{"form": "A", "B": {"height_A": 0.04, "neighbours_A": {"Si": [1.96, 2.0, 2.01, 2.08, 2.11]}, "next_atom_beyond_those_A": 3.64, "Voronoi_volume_A3": 14.0, "from_the_nearest_Si_site_A": 1.81}, "levels": {"r²SCAN": {"highest_filled": {"eV": -0.38, "share_near_the_defect": 0.11}, "lowest_empty": {"eV": 0.74, "share_near_the_defect": 0.34}}, "HSE06": {"highest_filled": {"eV": -0.37, "share_near_the_defect": 0.12}, "lowest_empty": {"eV": 1.11, "share_near_the_defect": 0.33}}}, "over_the_lowest_form_eV": {"r²SCAN": 0.0}}, {"form": "B", "B": {"height_A": 0.07, "neighbours_A": {"Si": [1.94, 1.96, 1.98]}, "next_atom_beyond_those_A": 2.97, "Voronoi_volume_A3": 18.3, "from_the_nearest_Si_site_A": 0.99, "Bader_charge_e": -1.91}, "Si_atom_farthest_off_a_site": {"height_A": 1.16, "neighbours_A": {"B": [1.96], "Si": [2.36, 2.39, 2.56, 2.56]}, "next_atom_beyond_those_A": 3.58, "Voronoi_volume_A3": 18.5, "from_the_nearest_Si_site_A": 1.13}, "B_to_that_A": 1.96, "host_atoms_well_off_their_sites": 1, "levels": {"r²SCAN": {"highest_filled": {"eV": -0.38, "share_near_the_defect": 0.05}, "lowest_empty": {"eV": 0.4, "share_near_the_defect": 0.47}}, "HSE06": {"highest_filled": {"eV": -0.38, "share_near_the_defect": 0.04}, "lowest_empty": {"eV": 0.75, "share_near_the_defect": 0.48}}}, "over_the_lowest_form_eV": {"r²SCAN": 0.02}}, {"form": "C", "B": {"height_A": 0.42, "neighbours_A": {"Si": [1.9, 1.9, 2.05, 2.14]}, "next_atom_beyond_those_A": 3.36, "Voronoi_volume_A3": 14.7, "from_the_nearest_Si_site_A": 1.42}, "levels": {"r²SCAN": {"highest_filled": {"eV": -0.4, "share_near_the_defect": 0.02}, "lowest_empty": {"eV": 0.33, "share_near_the_defect": 0.41}}}, "over_the_lowest_form_eV": {"r²SCAN": 0.3}}, {"form": "D", "B": {"height_A": 0.47, "neighbours_A": {"Si": [1.99, 2.03, 2.15, 2.26]}, "next_atom_beyond_those_A": 2.96, "Voronoi_volume_A3": 16.4, "from_the_nearest_Si_site_A": 0.38, "Bader_charge_e": -1.71}, "Si_atom_farthest_off_a_site": {"height_A": 0.77, "neighbours_A": {"B": [1.99]}, "next_atom_beyond_those_A": 2.47, "Voronoi_volume_A3": 18.1, "from_the_nearest_Si_site_A": 1.68}, "B_to_that_A": 1.99, "host_atoms_well_off_their_sites": 1, "levels": {"r²SCAN": {"highest_filled": {"eV": -0.41, "share_near_the_defect": 0.03}, "lowest_empty": {"eV": 0.51, "share_near_the_defect": 0.5}}}, "over_the_lowest_form_eV": {"r²SCAN": 0.35}}, {"form": "E", "B": {"height_A": 1.26, "neighbours_A": {"Si": [1.96, 1.98, 2.0, 2.02, 2.13]}, "next_atom_beyond_those_A": 3.44, "Voronoi_volume_A3": 13.2, "from_the_nearest_Si_site_A": 1.86}, "levels": {"r²SCAN": {"highest_filled": {"eV": -0.29, "share_near_the_defect": 0.28}, "lowest_empty": {"eV": 0.78, "share_near_the_defect": 0.3}}}, "over_the_lowest_form_eV": {"r²SCAN": 0.35}}, {"form": "F", "B": {"height_A": 0.5, "neighbours_A": {"Si": [1.89, 1.97, 2.01, 2.16]}, "next_atom_beyond_those_A": 3.22, "Voronoi_volume_A3": 15.1, "from_the_nearest_Si_site_A": 0.92}, "Si_atom_farthest_off_a_site": {"height_A": 1.58, "neighbours_A": {"B": [1.89]}, "next_atom_beyond_those_A": 2.36, "Voronoi_volume_A3": 18.3, "from_the_nearest_Si_site_A": 1.16}, "B_to_that_A": 1.89, "host_atoms_well_off_their_sites": 1, "levels": {"r²SCAN": {"highest_filled": {"eV": -0.38, "share_near_the_defect": 0.08}, "lowest_empty": {"eV": 0.17, "share_near_the_defect": 0.48}}}, "over_the_lowest_form_eV": {"r²SCAN": 0.53}}], "main_hops": [{"hop": 1, "between_forms": ["one that isn't listed", "one that isn't listed"], "atoms_that_move_A": [["B", 1.7], ["Si", 1.06]], "B_at_the_top": {"height_A": 1.59, "neighbours_A": {"Si": [1.85, 1.89]}, "next_atom_beyond_those_A": 2.4, "Voronoi_volume_A3": 18.6}, "levels": {"r²SCAN": {"highest_filled": {"eV": -0.39, "share_near_the_defect": 0.01}, "lowest_empty": {"eV": 0.64, "share_near_the_defect": 0.51}}}, "top_over_the_lowest_form_eV": {"r²SCAN": 0.71}}, {"hop": 2, "between_forms": ["E", "one that isn't listed"], "atoms_that_move_A": [["B", 1.14]], "B_at_the_top": {"height_A": 1.65, "neighbours_A": {"Si": [1.89, 1.9, 1.99]}, "next_atom_beyond_those_A": 2.37, "Voronoi_volume_A3": 14.9}, "levels": {"r²SCAN": {"highest_filled": {"eV": -0.36, "share_near_the_defect": 0.08}, "lowest_empty": {"eV": 0.45, "share_near_the_defect": 0.48}}, "HSE06": {"highest_filled": {"eV": -0.35, "share_near_the_defect": 0.06}, "lowest_empty": {"eV": 0.8, "share_near_the_defect": 0.49}}}, "top_over_the_lowest_form_eV": {"r²SCAN": 0.75}}, {"hop": 3, "between_forms": ["F", "E"], "atoms_that_move_A": [["B", 1.43], ["Si", 1.35]], "B_at_the_top": {"height_A": 0.54, "neighbours_A": {"Si": [1.94, 2.08, 2.17, 2.21]}, "next_atom_beyond_those_A": 2.52, "Voronoi_volume_A3": 14.5}, "levels": {"r²SCAN": {"highest_filled": {"eV": -0.3, "share_near_the_defect": 0.33}, "lowest_empty": {"eV": 0.58, "share_near_the_defect": 0.53}}, "HSE06": {"highest_filled": {"eV": -0.25, "share_near_the_defect": 0.37}, "lowest_empty": {"eV": 0.92, "share_near_the_defect": 0.54}}}, "top_over_its_two_ends_eV": {"r²SCAN": [0.28, 0.45]}, "top_over_the_lowest_form_eV": {"r²SCAN": 0.81}}, {"hop": 4, "between_forms": ["one that isn't listed", "one that isn't listed"], "atoms_that_move_A": [["B", 2.92], ["Si", 1.7], ["Si", 1.14], ["Si", 0.8]], "B_at_the_top": {"height_A": 0.54, "neighbours_A": {"Si": [1.94, 2.09, 2.17, 2.2]}, "next_atom_beyond_those_A": 2.53, "Voronoi_volume_A3": 14.5}, "levels": {"r²SCAN": {"highest_filled": {"eV": -0.3, "share_near_the_defect": 0.43}, "lowest_empty": {"eV": 0.58, "share_near_the_defect": 0.57}}}, "top_over_the_lowest_form_eV": {"r²SCAN": 0.81}}, {"hop": 5, "between_forms": ["D", "one that isn't listed"], "atoms_that_move_A": [["B", 2.04], ["Si", 1.89], ["Si", 1.72], ["Si", 1.5]], "B_at_the_top": {"height_A": 1.27, "neighbours_A": {"Si": [1.85, 1.88]}, "next_atom_beyond_those_A": 2.52, "Voronoi_volume_A3": 19.3}, "levels": {"r²SCAN": {"highest_filled": {"eV": -0.39, "share_near_the_defect": 0.04}, "lowest_empty": {"eV": 0.63, "share_near_the_defect": 0.64}}}, "top_over_the_lowest_form_eV": {"r²SCAN": 0.83}}, {"hop": 6, "between_forms": ["one that isn't listed", "one that isn't listed"], "atoms_that_move_A": [["B", 3.37], ["Si", 1.13]], "B_at_the_top": {"height_A": 0.91, "neighbours_A": {"Si": [2.03, 2.06, 2.07, 2.09]}, "next_atom_beyond_those_A": 2.74, "Voronoi_volume_A3": 14.9}, "levels": {"r²SCAN": {"highest_filled": {"eV": -0.39, "share_near_the_defect": 0.13}, "lowest_empty": {"eV": 0.52, "share_near_the_defect": 0.58}}, "HSE06": {"highest_filled": {"eV": -0.39, "share_near_the_defect": 0.12}, "lowest_empty": {"eV": 0.88, "share_near_the_defect": 0.58}}}, "top_over_the_lowest_form_eV": {"r²SCAN": 0.85}}, {"hop": 7, "between_forms": ["D", "C"], "atoms_that_move_A": [["B", 3.21], ["Si", 1.58]], "B_at_the_top": {"height_A": 0.49, "neighbours_A": {"Si": [1.92, 1.92, 1.92]}, "next_atom_beyond_those_A": 2.6, "Voronoi_volume_A3": 16.1}, "levels": {"r²SCAN": {"highest_filled": {"eV": -0.37, "share_near_the_defect": 0.26}, "lowest_empty": {"eV": 0.49, "share_near_the_defect": 0.54}}, "HSE06": {"highest_filled": {"eV": -0.36, "share_near_the_defect": 0.24}, "lowest_empty": {"eV": 0.83, "share_near_the_defect": 0.54}}}, "top_over_its_two_ends_eV": {"r²SCAN": [0.51, 0.55]}, "top_over_the_lowest_form_eV": {"r²SCAN": 0.86}}], "lowest_route_along_[001]": {"hops_in_a_repeat": 7, "repeat_A": {"[001]": 5.44, "[1-30]": 0.0}, "highest_hop": 7, "migration_barrier_eV": {"r²SCAN": 0.86, "HSE06": 0.86, "DD-PBE0": 0.81, "PBEsol": 0.85}}, "lowest_route_along_[1-30]": {"hops_in_a_repeat": 12, "repeat_A": {"[001]": 0.0, "[1-30]": 8.61}, "highest_hop": 3, "migration_barrier_eV": {"r²SCAN": 0.81, "HSE06": 0.83, "DD-PBE0": 0.75, "PBEsol": 0.74}}}], "result": {"in the perfect crystal": {"migration_barrier_eV": {"r²SCAN": 0.74, "HSE06": 0.76, "DD-PBE0": 0.82, "PBEsol": 1.13}}, "along [001]": {"migration_barrier_eV": {"r²SCAN": 0.86, "HSE06": 0.86, "DD-PBE0": 0.81, "PBEsol": 0.85}}, "along [1-30]": {"migration_barrier_eV": {"r²SCAN": 0.81, "HSE06": 0.83, "DD-PBE0": 0.75, "PBEsol": 0.74}}, "easiest_direction_less_the_perfect_crystal_eV": {"r²SCAN": 0.07, "HSE06": 0.06, "DD-PBE0": -0.07, "PBEsol": -0.39}, "agreement": "The methods disagree on the sign. In DD-PBE0 and PBEsol the migration barrier is lower along the boundary. In r²SCAN and HSE06 the migration barrier is higher along the boundary. They span 0.46 eV, or 118% of the largest. A charged cell gives no segregation energy, so this doesn't say whether the boundary carries more or less than the crystal. A barrier can be higher only because the defect is bound.", "log10_rates": {"about": "The common logarithm of (kT/h) exp(−E/kT), per second, with that migration barrier as E. The prefactor is assumed, and entropies and correlation are left out, so it may be off by a few powers of ten. It's for a defect that is already there.", "at_400_C": {"easiest direction": {"r²SCAN": 7.1, "HSE06": 6.9, "DD-PBE0": 7.5, "PBEsol": 7.6, "spread": 0.7}, "perfect crystal": {"r²SCAN": 7.6, "HSE06": 7.5, "DD-PBE0": 7.0, "PBEsol": 4.7, "spread": 2.9}}, "at_1000_C": {"easiest direction": {"r²SCAN": 10.2, "HSE06": 10.1, "DD-PBE0": 10.5, "PBEsol": 10.5, "spread": 0.4}, "perfect crystal": {"r²SCAN": 10.5, "HSE06": 10.4, "DD-PBE0": 10.2, "PBEsol": 9.0, "spread": 1.5}}}}, "structures": {"of": "B as an interstitial, or on a site beside an interstitial Si atom, at the boundary, relaxed in r²SCAN", "cell_A": [[5.4442, 8.6081, 0.0], [-5.4442, 8.6081, 0.0], [0.0, 0.0, 31.271]], "boundary_at_z_A": 15.64, "symbols": "Si Si Si Si Si Si Si Si Si Si Si Si Si Si Si Si Si Si Si Si Si Si Si Si Si Si Si Si Si Si Si Si Si Si Si Si Si Si Si Si Si Si Si Si Si Si Si Si Si Si Si Si Si Si Si Si Si Si Si Si Si Si Si Si Si Si Si Si Si Si Si Si Si Si Si Si Si Si Si Si Si Si Si Si Si Si Si Si Si Si Si Si Si Si Si Si Si Si Si Si Si Si Si Si Si Si Si Si Si Si Si Si Si Si Si Si Si Si Si Si Si Si Si Si Si Si Si Si Si Si Si Si Si Si Si Si Si Si Si Si Si Si Si Si B", "lowest_form_A": [[4.72, 3.43, 0.38], [2.91, 1.88, 0.91], [3.71, 5.47, 0.99], [5.14, 7.25, 1.69], [1.07, 3.03, 1.89], [4.37, 7.33, 29.38], [0.31, 2.94, 29.58], [1.74, 1.17, 30.28], [2.53, 6.18, 30.36], [0.73, 7.73, 30.89], [4.72, 12.04, 0.38], [2.91, 10.48, 0.91], [3.71, 14.08, 0.99], [5.14, 15.86, 1.69], [1.07, 11.63, 1.89], [4.37, 15.94, 29.38], [0.31, 11.55, 29.58], [1.74, 9.77, 30.28], [2.53, 14.79, 30.36], [0.73, 16.34, 30.89], [3.82, 0.43, 2.56], [2.34, 4.78, 2.74], [1.02, 6.53, 3.51], [5.18, 2.09, 3.57], [2.43, 8.22, 4.32], [3.78, 3.85, 4.36], [5.12, 5.61, 5.21], [1.09, 1.29, 5.29], [3.76, 7.33, 6.07], [2.43, 3.04, 6.11], [1.05, 4.76, 6.93], [5.14, 0.42, 6.96], [2.4, 6.47, 7.81], [3.8, 2.17, 7.81], [5.14, 3.92, 8.66], [1.05, 8.18, 8.68], [2.42, 1.3, 9.51], [3.75, 5.61, 9.56], [1.07, 3.03, 10.35], [5.11, 7.33, 10.41], [3.78, 0.47, 11.24], [2.4, 4.72, 11.31], [5.15, 2.23, 12.07], [1.02, 6.44, 12.1], [2.36, 8.17, 12.89], [3.76, 3.88, 13.08], [1.07, 1.29, 13.65], [5.12, 5.66, 13.95], [3.77, 7.5, 14.63], [2.96, 2.37, 14.81], [4.77, 0.85, 15.29], [0.74, 5.46, 15.97], [2.6, 6.87, 16.56], [1.66, 3.44, 16.5], [0.4, 1.14, 17.36], [4.35, 5.58, 17.54], [1.65, 8.23, 18.25], [3.06, 3.81, 18.36], [4.39, 2.07, 19.14], [0.28, 6.55, 19.22], [3.03, 0.36, 20.0], [1.66, 4.77, 20.01], [0.34, 3.0, 20.85], [4.37, 7.32, 20.95], [1.68, 1.28, 21.73], [3.02, 5.58, 21.76], [4.4, 3.85, 22.57], [0.32, 8.19, 22.63], [3.04, 2.15, 23.46], [1.65, 6.44, 23.47], [0.3, 4.7, 24.31], [4.4, 0.44, 24.34], [3.01, 7.32, 25.17], [1.68, 3.01, 25.2], [4.36, 5.58, 25.99], [0.32, 1.29, 26.06], [1.66, 8.14, 26.91], [3.01, 3.91, 26.96], [0.26, 6.38, 27.7], [4.42, 2.22, 27.76], [3.1, 0.47, 28.53], [1.62, 4.73, 28.72], [3.83, 9.04, 2.56], [2.34, 13.39, 2.74], [1.02, 15.13, 3.51], [5.18, 10.7, 3.57], [2.43, 16.83, 4.31], [3.78, 12.46, 4.36], [5.12, 14.22, 5.21], [1.09, 9.9, 5.28], [3.76, 15.94, 6.07], [2.43, 11.64, 6.11], [1.05, 13.37, 6.93], [5.14, 9.03, 6.97], [2.4, 15.08, 7.81], [3.79, 10.78, 7.81], [5.14, 12.52, 8.66], [1.04, 16.78, 8.69], [2.41, 9.91, 9.51], [3.76, 14.22, 9.55], [1.07, 11.66, 10.35], [5.13, 15.94, 10.39], [3.76, 9.09, 11.24], [2.42, 13.34, 11.3], [5.11, 10.88, 12.05], [0.99, 15.01, 12.12], [2.36, 16.74, 12.87], [3.8, 12.55, 13.08], [1.05, 9.91, 13.73], [5.11, 14.36, 13.9], [3.67, 16.09, 14.66], [2.83, 11.12, 14.7], [4.63, 9.62, 15.27], [0.7, 13.8, 16.04], [2.52, 15.33, 16.55], [1.72, 11.77, 16.64], [0.33, 9.98, 17.36], [4.4, 14.24, 17.52], [1.65, 16.64, 18.3], [3.14, 12.45, 18.35], [4.49, 10.71, 19.1], [0.25, 15.03, 19.27], [3.08, 9.02, 19.96], [1.69, 13.31, 20.02], [0.32, 11.58, 20.85], [4.38, 15.92, 20.96], [1.7, 9.88, 21.72], [3.02, 14.18, 21.76], [4.4, 12.45, 22.57], [0.3, 16.8, 22.63], [3.04, 10.76, 23.46], [1.65, 15.06, 23.46], [0.3, 13.31, 24.3], [4.39, 9.05, 24.35], [3.02, 15.93, 25.16], [1.68, 11.62, 25.2], [4.36, 14.19, 25.98], [0.32, 9.9, 26.06], [1.66, 16.75, 26.91], [3.01, 12.52, 26.96], [0.26, 14.99, 27.7], [4.42, 10.82, 27.76], [3.1, 9.08, 28.53], [1.62, 13.34, 28.72], [1.09, 1.79, 15.59]], "top_of_the_easiest_route_A": [[4.72, 3.43, 0.38], [2.91, 1.88, 0.91], [3.71, 5.47, 0.99], [5.14, 7.25, 1.69], [1.07, 3.03, 1.89], [4.37, 7.33, 29.38], [0.31, 2.94, 29.58], [1.74, 1.17, 30.28], [2.53, 6.18, 30.36], [0.73, 7.73, 30.89], [4.72, 12.04, 0.38], [2.91, 10.48, 0.91], [3.71, 14.08, 0.99], [5.14, 15.86, 1.69], [1.07, 11.63, 1.89], [4.37, 15.94, 29.38], [0.31, 11.55, 29.58], [1.74, 9.77, 30.28], [2.53, 14.79, 30.36], [0.73, 16.34, 30.89], [3.83, 0.43, 2.56], [2.35, 4.78, 2.74], [1.03, 6.53, 3.51], [5.19, 2.09, 3.57], [2.44, 8.23, 4.31], [3.8, 3.86, 4.36], [5.14, 5.62, 5.21], [1.12, 1.3, 5.28], [3.79, 7.34, 6.06], [2.46, 3.04, 6.11], [1.08, 4.77, 6.93], [5.17, 0.43, 6.97], [2.44, 6.49, 7.8], [3.83, 2.17, 7.82], [5.18, 3.92, 8.65], [1.09, 8.19, 8.7], [2.46, 1.3, 9.51], [3.8, 5.63, 9.53], [1.12, 3.04, 10.34], [5.16, 7.34, 10.42], [3.81, 0.48, 11.25], [2.46, 4.72, 11.26], [5.24, 2.22, 12.01], [1.06, 6.42, 12.09], [2.36, 8.17, 12.88], [3.89, 3.89, 12.96], [1.12, 1.37, 13.83], [5.16, 5.67, 13.91], [3.72, 7.43, 14.61], [3.0, 2.62, 14.77], [4.74, 0.95, 15.26], [0.88, 5.23, 15.96], [2.58, 6.82, 16.58], [1.38, 2.89, 16.77], [0.09, 1.09, 17.46], [4.37, 5.57, 17.46], [1.61, 8.22, 18.23], [3.06, 3.84, 18.34], [4.39, 2.08, 19.11], [0.25, 6.54, 19.2], [2.99, 0.39, 19.96], [1.6, 4.76, 19.98], [0.3, 2.99, 20.87], [4.33, 7.29, 20.94], [1.66, 1.27, 21.72], [2.98, 5.55, 21.74], [4.36, 3.84, 22.58], [0.25, 8.17, 22.63], [3.01, 2.13, 23.46], [1.62, 6.43, 23.45], [0.28, 4.69, 24.31], [4.36, 0.43, 24.36], [2.99, 7.31, 25.15], [1.66, 3.0, 25.21], [4.33, 5.58, 25.98], [0.3, 1.29, 26.06], [1.65, 8.14, 26.9], [3.0, 3.91, 26.96], [0.25, 6.38, 27.7], [4.41, 2.22, 27.76], [3.09, 0.47, 28.53], [1.61, 4.73, 28.72], [3.83, 9.04, 2.56], [2.35, 13.39, 2.74], [1.03, 15.14, 3.51], [5.19, 10.7, 3.57], [2.45, 16.83, 4.32], [3.8, 12.46, 4.36], [5.14, 14.22, 5.22], [1.11, 9.9, 5.28], [3.79, 15.95, 6.07], [2.46, 11.64, 6.11], [1.08, 13.38, 6.92], [5.18, 9.03, 6.96], [2.43, 15.08, 7.81], [3.84, 10.78, 7.8], [5.17, 12.52, 8.66], [1.08, 16.79, 8.69], [2.48, 9.92, 9.52], [3.79, 14.22, 9.55], [1.15, 11.67, 10.32], [5.15, 15.94, 10.4], [3.82, 9.1, 11.28], [2.47, 13.35, 11.32], [5.23, 10.86, 12.1], [1.06, 15.06, 12.13], [2.39, 16.82, 12.93], [3.86, 12.52, 13.09], [1.09, 9.93, 13.74], [5.19, 14.32, 13.92], [3.76, 16.1, 14.66], [2.92, 11.07, 14.73], [4.7, 9.48, 15.23], [0.76, 13.79, 15.98], [2.59, 15.29, 16.52], [1.75, 11.76, 16.62], [0.32, 9.99, 17.33], [4.44, 14.11, 17.52], [1.65, 16.68, 18.23], [3.1, 12.42, 18.39], [4.33, 10.65, 19.25], [0.24, 15.06, 19.23], [2.95, 8.97, 20.05], [1.66, 13.33, 20.03], [0.28, 11.59, 20.85], [4.33, 15.92, 20.92], [1.61, 9.88, 21.76], [2.99, 14.18, 21.76], [4.37, 12.46, 22.59], [0.27, 16.79, 22.62], [3.0, 10.76, 23.47], [1.62, 15.06, 23.46], [0.27, 13.31, 24.3], [4.36, 9.05, 24.34], [2.98, 15.92, 25.17], [1.66, 11.62, 25.21], [4.34, 14.19, 25.99], [0.3, 9.9, 26.06], [1.64, 16.75, 26.91], [3.0, 12.52, 26.96], [0.25, 14.99, 27.7], [4.41, 10.82, 27.76], [3.09, 9.07, 28.53], [1.61, 13.34, 28.72], [-2.7, 12.74, 16.18]]}, "run_times": ["search for forms and paths on the learned potential PET-MAD (145 atoms): 2,468 s on 16 vCPUs (AMD EPYC).", "r²SCAN relaxations of forms, paths and saddles in the DFT code, 68 runs (145 atoms): 15 to 244 s each on one H100.", "search for forms and paths on the learned potential PET-MAD, 23 runs (145 to 217 atoms): 5 to 6,831 s each on 8 vCPUs (AMD EPYC, Intel Xeon).", "r²SCAN single point, with a search for lower electronic states, in the DFT code, 19 runs (144 to 217 atoms): 189 to 431 s each on 8 vCPUs (AMD EPYC, AMD EPYC 9755).", "HSE06 stresses of the perfect crystal, for its lattice, in the DFT code (2 atoms): 7 s on 16 vCPUs (AMD EPYC).", "HSE06 single point, with a search for lower electronic states, in the DFT code, 10 runs (144 to 217 atoms): 19 to 27 s each on one H100.", "r²SCAN electronic permittivity of the perfect crystal (2 atoms): 3 s on 16 vCPUs (AMD EPYC).", "DD-PBE0 stresses of the perfect crystal, for its lattice, in the DFT code (2 atoms): 12 s on 16 vCPUs (AMD EPYC).", "DD-PBE0 single point, with a search for lower electronic states, in the DFT code, 8 runs (145 to 217 atoms): 20 to 28 s each on one H100.", "PBEsol stresses of the perfect crystal, for its lattice, in the DFT code (2 atoms): 3 s on 16 vCPUs (AMD EPYC).", "PBEsol single point, with a search for lower electronic states, in the DFT code, 10 runs (144 to 217 atoms): 134 to 312 s each on 8 vCPUs (AMD EPYC, AMD EPYC 9755).", "DD-PBE0 single point, with a search for lower electronic states, in the DFT code, 2 runs (144 to 216 atoms): 19 to 28 s each on one H200.", "r²SCAN band edges of the perfect crystal (2 atoms): 3 s on 16 vCPUs (AMD EPYC).", "HSE06 band edges of the perfect crystal (2 atoms): 5 s on 16 vCPUs (AMD EPYC).", "DD-PBE0 band edges of the perfect crystal (2 atoms): 5 s on 16 vCPUs (AMD EPYC).", "PBEsol band edges of the perfect crystal (2 atoms): 3 s on 16 vCPUs (AMD EPYC).", "r²SCAN relaxations of forms, paths and saddles in the DFT code, 28 runs (217 atoms): 91 to 1,966 s each on 8 vCPUs (AMD EPYC, AMD EPYC 9755, Intel Xeon)."]}